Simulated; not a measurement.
{"property": "ideal shear strength", "host": "La2O3", "host_structure": "A-type", "load": "shear on (0 0 0 1) along [-1 2 -1 0]", "series": ["Ideal strengths of A-type La2O3", "The ideal strength of A-type crystals in shear on (0 0 0 1) along [-1 2 -1 0]"], "definition": "The crystal's (0 0 0 1) planes, whose normal is z, are sheared evenly towards [-1 2 -1 0], which is x, with its atoms and the other five stresses relaxed. The ideal strength is the first peak of the true stress against the engineering strain, along a path that keeps the cell's periodicity and the symmetry that the load leaves. It is an upper bound for a crystal with no defects, and real ones usually fail far below it.", "method": "r²SCAN, PBEsol and RPBE each relaxed the crystal and followed its own path, in VASP 6.6.1 (a patched build), in a cell of 5 atoms with 288 k-points and Gaussian smearing of 0.07 eV. All values are from plane waves to 600 eV and the PAW datasets La_GW and O_GW_new. Stresses were corrected for the basis's Pulay stress. An optimiser of ours relaxed whatever the load's symmetry leaves free, until what was left should change the stress by about 1% or 0.02 GPa, though a point, even the peak, can be some 6% high where the crystal is about to give way. The highest point was then nudged, within that symmetry, and relaxed again more tightly. A fall of under 2% or 0.03 GPa isn't counted as a peak. The peak is the highest calculated point, so its strain can be off by half a step, and its stress can be about 2% low. HSE06 is a single point at r²SCAN's peak, on 64 k-points. Its stress is the slope of its energy along that path, with r²SCAN's change to the finer mesh added, so it only estimates its own peak. The runs had no spin. r²SCAN's path was tested near its highest stress, and further back if it was unstable there. The test took the phonons by finite displacements (Phonopy), at the 4 wavevectors of a supercell of 20 atoms with 20 k-points, and long waves in every direction from the elastic constants under that stress. It misses instabilities at other wavevectors, and any that has healed by that strain. Wavevectors are in the conventional cell's reciprocal vectors. Gaps are those on the k-mesh. There is no spin–orbit coupling, zero-point motion or temperature.", "known_errors": "On the cases calculated so far, the main method missed its check against published measurements, most of them taken from abstracts or at second hand: a crystal's lowest limit in shear differed from the stress at an indenter's first pop-in by 38% (1.9 GPa) at the median of 22 crystals, and was the higher in 12, and the order was right in 83% of the pairs whose measurements differ by over 30%. In a sample of cases, a finer k-mesh with less smearing moved most peaks by under 1%, but several metals' by up to 7%. Where a curve pauses, the mesh can also decide whether that pause counts as the first peak, and so change the value severalfold. Single points in a second code, our DFT code, on the same structures gave most peak stresses within 2%, and all over 1 GPa within 6%. Where PBEsol's peak was estimated in the same way as HSE06's, as a test, it missed that functional's own by 1% at the median, but by over 10% in a few cases.", "doubts": ["Some of these results are doubtful; see the notes after them."], "peak_stress_GPa": {"r2SCAN": 5.61, "PBEsol": 5.0, "RPBE": 4.15, "HSE06": 5.7}, "agreement": "The methods span 1.55 GPa, or 30% of their mean size.", "strain_at_the_peak_percent": {"r2SCAN": 45.5, "PBEsol": 17.5, "RPBE": 38.5}, "how_the_path_ends": {"r2SCAN, PBEsol and RPBE": "The stress passes through a smooth peak."}, "earlier_instability": "In r²SCAN no tested phonon or long wave is clearly unstable at a strain of 38.5%, where the stress is 96% of its highest.", "peak_stress_over_modulus_under_this_load_r2SCAN": 0.141, "unstrained_crystal": {"space_group": "P-3m1 (164)", "conventional_cell_to_which_the_indices_refer": {"r2SCAN": {"a_ang": 3.933, "c_ang": 6.125, "gamma": 120.0}, "PBEsol": {"a_ang": 3.904, "c_ang": 6.038, "gamma": 120.0}, "RPBE": {"a_ang": 3.962, "c_ang": 6.287, "gamma": 120.0}}, "modulus_under_this_load_from_the_elastic_constants_r2SCAN_GPa": 40, "the_same_from_a_parabola_through_the_path's_first_three_points_r2SCAN_GPa": 40, "structure_r2SCAN": {"cell_ang": [[-1.967, -3.406, 0.0], [3.933, 0.0, 0.0], [0.0, 0.0, 6.125]], "atoms_ang": ["La 1.967 -1.135 1.508", "La 0.000 -2.271 4.617", "O 0.000 0.000 0.000", "O 1.967 -1.135 3.957", "O 0.000 -2.271 2.168"]}}, "path_r2SCAN": {"columns": ["strain_percent", "stress_GPa", "energy_meV_per_atom", "volume_change_percent", "strain_along_z_percent", "the_La–O_bond_that_stretches_most_ang", "gap_eV"], "rows": ["0.0 | 0.0 | 0.0 | 0.0 | 0.0 | 2.726 | 4.22", "1.4 | 0.56 | 0.4 | 0.0 | 0.0 | 2.764 | 4.21", "3.5 | 1.4 | 2.5 | 0.2 | 0.2 | 2.823 | 4.18", "7.0 | 2.72 | 9.9 | 1.0 | 0.8 | 2.93 | 4.11", "10.5 | 3.85 | 21.6 | 2.0 | 1.8 | 3.047 | 4.06", "14.0 | 4.6 | 36.5 | 3.4 | 3.0 | 3.181 | 4.01", "17.5 | 4.96 | 53.1 | 4.9 | 4.4 | 3.33 | 3.98", "21.0 | 5.04 | 70.2 | 6.3 | 5.7 | 3.483 | 3.95", "24.5 | 5.04 | 87.4 | 7.5 | 6.9 | 3.63 | 3.93", "28.0 | 5.08 | 104.6 | 8.4 | 8.0 | 3.766 | 3.86", "31.5 | 5.12 | 122.2 | 9.2 | 8.9 | 3.892 | 3.77", "35.0 | 5.24 | 140.3 | 9.7 | 9.7 | 4.005 | 3.7", "38.5 | 5.39 | 159.2 | 10.1 | 10.4 | 4.108 | 3.62", "42.0 | 5.55 | 179.0 | 10.4 | 11.0 | 4.198 | 3.48", "45.5 | 5.61 | 199.2 | 10.7 | 11.5 | 4.28 | 3.33", "49.0 | 5.47 | 219.3 | 11.1 | 12.1 | 4.356 | 3.17"]}, "tests_of_stability_r2SCAN": {"columns": ["strain_percent", "lowest_phonon", "stiffness_of_the_softest_long_wave_GPa"], "rows": ["38.5 | 1.07 THz at q = (0, 0.5, 0.5) | 6.2"]}, "path_PBEsol_strain_percent_and_stress_GPa": "0.0 0.0; 1.4 0.63; 3.5 1.51; 7.0 2.9; 10.5 4.07; 14.0 4.74; 17.5 5.0; 21.0 4.95; 24.5 4.86", "path_RPBE_strain_percent_and_stress_GPa": "0.0 0.0; 1.4 0.24; 3.5 0.62; 7.0 1.29; 10.5 1.97; 14.0 2.53; 17.5 2.92; 21.0 3.21; 24.5 3.46; 28.0 3.7; 31.5 3.93; 35.0 4.08; 38.5 4.15; 40.2 4.09; 42.0 3.95", "at_the_highest_stress_r2SCAN": {"space_group": "P-1 (2)", "stresses_xx_yy_zz_yz_xz_xy_GPa_tension_positive": [-0.01, -0.02, 0.02, -0.02, 5.61, -0.01], "bonds_in_the_cell_with_their_lengths_unstrained_and_here_ang": ["2 La–O: 2.73 to 4.28", "2 La–O: 2.73 to 2.80", "2 La–O: 2.36 to 2.41", "2 La–O: 2.36 to 2.40", "2 La–O: 2.45 to 2.49", "2 La–O: 2.36 to 2.37", "2 La–O: 2.73 to 2.35"], "new_neighbours_ang": ["2 O–O: 2.86"], "structure": {"cell_ang": [[-1.529, -3.224, 0.0], [4.123, 0.0, 0.0], [2.787, -0.416, 6.832]], "atoms_ang": ["La 3.614 -1.377 1.834", "La 1.767 -2.264 4.998", "O 0.000 0.000 0.000", "O 3.813 -1.290 4.310", "O 1.569 -2.351 2.523"]}}, "gaps_there_on_HSE06's_mesh_eV": {"HSE06": 4.37, "r2SCAN": 3.33}, "notes_on_the_results": {"doubts": ["The peak is far out, so a distortion that the path forbids may well set in much earlier.", "In r²SCAN the structure changes abruptly, or the stress dips, just past 21.0% strain and 5.04 GPa, so its highest stress may be another form's.", "The functionals peak at very different strains, so they may not fail in the same way."]}, "run_times": ["r²SCAN relaxation of the crystal, in VASP (5 atoms): 415 s on 16 vCPUs (AMD EPYC).", "r²SCAN relaxations along the path, in VASP, 2 runs (5 atoms): 569 to 1,203 s each on 16 vCPUs (AMD EPYC).", "HSE06 single point at the peak, in VASP (5 atoms): 2,149 s on 32 vCPUs (AMD EPYC).", "r²SCAN single point at the peak, in VASP (5 atoms): 87 s on 16 vCPUs (AMD EPYC).", "r²SCAN phonons and stiffness of the unstrained crystal, in VASP (20 atoms): 1,682 s on 32 vCPUs (AMD EPYC).", "r²SCAN phonons and stiffness of the strained crystal, in VASP (20 atoms): 3,417 s on 32 vCPUs (Intel Xeon).", "PBEsol relaxation of the crystal, in VASP (5 atoms): 121 s on 16 vCPUs (AMD EPYC).", "PBEsol relaxations along the path, in VASP (5 atoms): 753 s on 16 vCPUs (Intel Xeon).", "RPBE relaxation of the crystal, in VASP (5 atoms): 130 s on 16 vCPUs (AMD EPYC).", "RPBE relaxations along the path, in VASP (5 atoms): 1,072 s on 16 vCPUs (AMD EPYC)."]}